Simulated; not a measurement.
{"series": "On chlorinated monoclinic HfO₂(-111), with 9.2 Cl per nm², one Hf atom takes 2 of a neutral base", "what_changes": "the ligand", "about": "These values are gathered from the members' own records, and the series may have further members that aren't given here. A pair of members is compared in the methods that have both. The methods disagree on it if two put it in opposite orders, each by more than any stated margin, and it's otherwise too close to tell if one is within that margin. Signs are counted likewise. A percentage is null where the mean size is within the margin. Agreement between methods doesn't show that they're right.", "quantities": [{"quantity": "the energy to take up the last ligand, in eV", "methods_and_checks": ["A model of a step in thermal atomic layer etching. Materials and reagents are varied systematically, so this pair needn't be a known or workable etch. Each value is the energy of its equation's right side less the left, so a large positive one is a very unfavourable step. What isn't in square brackets is a gas. Each gas is the one written molecule, though some would condense or form dimers, as those of Al and Ga do strongly. Plane-wave PAW DFT, with no zero-point terms. Learned potentials proposed the structures, r²SCAN+rVV10 converged them, and any other method is a single point on those. RPBE has no dispersion term, so can put a state that dispersion binds, as it does a large adsorbed molecule, far too high. This sort of step hasn't been checked against measurements on surfaces. With two or more ligands on the atom, one search alone can miss a far lower form. "], "members": [{"member": "CH₃CN", "note": "[Hf with 1 CH₃CN] + CH₃CN → [Hf with 2 CH₃CN]. It starts from a rebuilt surface, 0.76 eV below the prepared one in r²SCAN+rVV10, in which the Hf atom has already come out onto the surface, 3.2 Å from its site, and has 5 Cl and 1 O as neighbours. Some O and Cl have also changed sites. With 2 CH₃CN, 1 of the surface's own O has changed site. That state's energy includes this, on which the methods can differ much. With 2 CH₃CN, the Hf atom has moved 3.3 Å from its place in the rebuilt surface. By a learned potential, the surface with 2 CH₃CN on its Hf atom is metastable by about 0.3 eV. Its own record lists a doubt.", "r²SCAN+rVV10": -0.7, "rev-vdW-DF2": -0.55, "RPBE": 0.5, "ωB97M-V": -0.67}, {"member": "CNCH₃", "note": "[Hf with 1 CNCH₃] + CNCH₃ → [Hf with 2 CNCH₃]. It starts from a rebuilt surface, 0.76 eV below the prepared one in r²SCAN+rVV10, in which the Hf atom has already come out onto the surface, 3.2 Å from its site, and has 5 Cl and 1 O as neighbours. Some O and Cl have also changed sites. With 2 CNCH₃, 1 of the surface's own O has changed site. That state's energy includes this, on which the methods can differ much. With 2 CNCH₃, the Hf atom has moved 3.4 Å from its place in the rebuilt surface. Its own record lists a doubt.", "r²SCAN+rVV10": -0.85, "HSE06-D3(BJ)": -0.91, "rev-vdW-DF2": -0.75, "RPBE": 0.3, "ωB97M-V": -0.75}, {"member": "CO", "note": "One of its states wasn't found as a sound minimum, though it may have one."}, {"member": "NH₃", "note": "[Hf with 1 NH₃] + NH₃ → [Hf with 2 NH₃]. It starts from a rebuilt surface, 0.76 eV below the prepared one in r²SCAN+rVV10, in which the Hf atom has already come out onto the surface, 3.2 Å from its site, and has 5 Cl and 1 O as neighbours. Some O and Cl have also changed sites. With 2 NH₃, 1 of the surface's own O has changed site. That state's energy includes this, on which the methods can differ much. With 2 NH₃, the Hf atom has moved 4.0 Å from its place in the rebuilt surface, and is already partly removed. Its own record lists a doubt.", "r²SCAN+rVV10": -0.69, "HSE06-D3(BJ)": -0.6, "rev-vdW-DF2": -0.65, "ωB97M-V": -0.56}, {"member": "NMe₃", "note": "[Hf with 1 NMe₃] + NMe₃ → [Hf with 2 NMe₃]. It starts from a rebuilt surface, 0.76 eV below the prepared one in r²SCAN+rVV10, in which the Hf atom has already come out onto the surface, 3.2 Å from its site, and has 5 Cl and 1 O as neighbours. Some O and Cl have also changed sites. With 1 NMe₃, 1 of the surface's own O has changed site. That state's energy includes this, on which the methods can differ much. With 1 NMe₃, the Hf atom has moved 4.0 Å from its place in the rebuilt surface, and is already partly removed. With 2 NMe₃, 1 of the surface's own O has changed site. That state's energy includes this, on which the methods can differ much. With 2 NMe₃, the Hf atom has moved 5.6 Å from its place in the rebuilt surface, and is already partly removed. NMe₃ is trimethylamine. By a learned potential, the surface with 2 NMe₃ on its Hf atom is metastable by about 0.2 eV. Its own record lists a doubt.", "r²SCAN+rVV10": -0.61, "RPBE": 0.14}, {"member": "N₂H₄", "note": "[Hf with 1 N₂H₄] + N₂H₄ → [Hf with 2 N₂H₄]. It starts from a rebuilt surface, 0.76 eV below the prepared one in r²SCAN+rVV10, in which the Hf atom has already come out onto the surface, 3.2 Å from its site, and has 5 Cl and 1 O as neighbours. Some O and Cl have also changed sites. With 1 N₂H₄, 1 of the surface's own O has changed site. That state's energy includes this, on which the methods can differ much. With 1 N₂H₄, the Hf atom has moved 4.6 Å from its place in the rebuilt surface, and is already partly removed. With 2 N₂H₄, 1 of the surface's own O has changed site. That state's energy includes this, on which the methods can differ much. With 2 N₂H₄, the Hf atom has moved 5.1 Å from its place in the rebuilt surface, and is already partly removed. Its own record lists a doubt.", "r²SCAN+rVV10": -1.29, "HSE06-D3(BJ)": -1.22, "rev-vdW-DF2": -1.2, "RPBE": -0.71, "ωB97M-V": -1.26}, {"member": "PEt₃", "note": "[Hf with 1 PEt₃] + PEt₃ → [Hf with 2 PEt₃]. It starts from a rebuilt surface, 0.76 eV below the prepared one in r²SCAN+rVV10, in which the Hf atom has already come out onto the surface, 3.2 Å from its site, and has 5 Cl and 1 O as neighbours. Some O and Cl have also changed sites. With 1 PEt₃, 1 of the surface's own O has changed site. That state's energy includes this, on which the methods can differ much. With 1 PEt₃, the Hf atom has moved 4.0 Å from its place in the rebuilt surface, and is already partly removed. With 2 PEt₃, 1 of the surface's own O has changed site. That state's energy includes this, on which the methods can differ much. With 2 PEt₃, the Hf atom has moved 4.1 Å from its place in the rebuilt surface, and is already partly removed. PEt₃ is triethylphosphine. Its own record lists a doubt.", "r²SCAN+rVV10": -1.09, "HSE06-D3(BJ)": -1.3, "rev-vdW-DF2": -1.01, "ωB97M-V": -1.19}, {"member": "PF₃", "note": "One of its states wasn't found as a sound minimum, though it may have one."}, {"member": "PMe₃", "note": "One of its states wasn't found as a sound minimum, though it may have one."}, {"member": "SMe₂", "note": "One of its states wasn't found as a sound minimum, though it may have one."}, {"member": "THF", "note": "[Hf with 1 THF] + THF → [Hf with 2 THF]. It starts from a rebuilt surface, 0.76 eV below the prepared one in r²SCAN+rVV10, in which the Hf atom has already come out onto the surface, 3.2 Å from its site, and has 5 Cl and 1 O as neighbours. Some O and Cl have also changed sites. With 1 THF, 1 of the surface's own O has changed site. That state's energy includes this, on which the methods can differ much. With 1 THF, the Hf atom has moved 4.0 Å from its place in the rebuilt surface, and is already partly removed. With 2 THF, 1 of the surface's own O has changed site. That state's energy includes this, on which the methods can differ much. With 2 THF, the Hf atom has moved 5.6 Å from its place in the rebuilt surface, and is already partly removed. THF is tetrahydrofuran. By a learned potential, the surface with 2 THF on its Hf atom is metastable by about 0.2 eV. Its own record lists a doubt.", "HSE06-D3(BJ)": -0.7, "rev-vdW-DF2": -0.64, "ωB97M-V": -0.86}, {"member": "py", "note": "[Hf with 1 py] + pyridine → [Hf with 2 py]. It starts from a rebuilt surface, 0.76 eV below the prepared one in r²SCAN+rVV10, in which the Hf atom has already come out onto the surface, 3.2 Å from its site, and has 5 Cl and 1 O as neighbours. Some O and Cl have also changed sites. With 1 py, 1 of the surface's own O has changed site. That state's energy includes this, on which the methods can differ much. With 1 py, the Hf atom has moved 4.0 Å from its place in the rebuilt surface, and is already partly removed. With 2 py, 1 of the surface's own O has changed site. That state's energy includes this, on which the methods can differ much. With 2 py, the Hf atom has moved 4.0 Å from its place in the rebuilt surface, and is already partly removed. py is pyridine. Its own record lists a doubt.", "rev-vdW-DF2": -0.71, "ωB97M-V": -0.99}]}, {"quantity": "the energy for the atom to leave with its ligands, in eV", "methods_and_checks": ["A model of a step in thermal atomic layer etching. Materials and reagents are varied systematically, so this pair needn't be a known or workable etch. Each value is the energy of its equation's right side less the left, so a large positive one is a very unfavourable step. What isn't in square brackets is a gas. Each gas is the one written molecule, though some would condense or form dimers, as those of Al and Ga do strongly. Plane-wave PAW DFT, with no zero-point terms. Learned potentials proposed the structures, r²SCAN+rVV10 converged them, and any other method is a single point on those. RPBE has no dispersion term, so can put a state that dispersion binds, as it does a large adsorbed molecule, far too high. This sort of step hasn't been checked against measurements on surfaces. With two or more ligands on the atom, one search alone can miss a far lower form. "], "members": [{"member": "CH₃CN", "note": "[Hf with 2 CH₃CN] → [vacancy] + HfCl₄(CH₃CN)₂. It starts from a rebuilt surface, 0.76 eV below the prepared one in r²SCAN+rVV10, in which the Hf atom has already come out onto the surface, 3.2 Å from its site, and has 5 Cl and 1 O as neighbours. Some O and Cl have also changed sites. With 2 CH₃CN, 1 of the surface's own O has changed site. That state's energy includes this, on which the methods can differ much. With 2 CH₃CN, the Hf atom has moved 3.3 Å from its place in the rebuilt surface. Around the vacancy, 1 of the surface's own O has changed site. That state's energy includes this, on which the methods can differ much. By a learned potential, the surface with 2 CH₃CN on its Hf atom is metastable by about 0.3 eV. Its own record lists a doubt.", "r²SCAN+rVV10": 2.22, "HSE06-D3(BJ)": 2.55, "rev-vdW-DF2": 1.75, "ωB97M-V": 2.48}, {"member": "CNCH₃", "note": "[Hf with 2 CNCH₃] → [vacancy] + HfCl₄(CNCH₃)₂. It starts from a rebuilt surface, 0.76 eV below the prepared one in r²SCAN+rVV10, in which the Hf atom has already come out onto the surface, 3.2 Å from its site, and has 5 Cl and 1 O as neighbours. Some O and Cl have also changed sites. With 2 CNCH₃, 1 of the surface's own O has changed site. That state's energy includes this, on which the methods can differ much. With 2 CNCH₃, the Hf atom has moved 3.4 Å from its place in the rebuilt surface. Around the vacancy, 1 of the surface's own O has changed site. That state's energy includes this, on which the methods can differ much. Its own record lists a doubt.", "r²SCAN+rVV10": 2.19, "HSE06-D3(BJ)": 2.53, "rev-vdW-DF2": 1.76, "RPBE": -1.04, "ωB97M-V": 2.41}, {"member": "CO", "note": "One of its states wasn't found as a sound minimum, though it may have one."}, {"member": "NH₃", "note": "[Hf with 2 NH₃] → [vacancy] + HfCl₄(NH₃)₂. It starts from a rebuilt surface, 0.76 eV below the prepared one in r²SCAN+rVV10, in which the Hf atom has already come out onto the surface, 3.2 Å from its site, and has 5 Cl and 1 O as neighbours. Some O and Cl have also changed sites. With 2 NH₃, 1 of the surface's own O has changed site. That state's energy includes this, on which the methods can differ much. With 2 NH₃, the Hf atom has moved 4.0 Å from its place in the rebuilt surface, and is already partly removed. Around the vacancy, 1 of the surface's own O has changed site. That state's energy includes this, on which the methods can differ much. Its own record lists a doubt.", "r²SCAN+rVV10": 1.9, "HSE06-D3(BJ)": 2.12, "rev-vdW-DF2": 1.59, "RPBE": -0.08, "ωB97M-V": 2.0}, {"member": "NMe₃", "note": "[Hf with 2 NMe₃] → [vacancy] + HfCl₄(NMe₃)₂. It starts from a rebuilt surface, 0.76 eV below the prepared one in r²SCAN+rVV10, in which the Hf atom has already come out onto the surface, 3.2 Å from its site, and has 5 Cl and 1 O as neighbours. Some O and Cl have also changed sites. With 2 NMe₃, 1 of the surface's own O has changed site. That state's energy includes this, on which the methods can differ much. With 2 NMe₃, the Hf atom has moved 5.6 Å from its place in the rebuilt surface, and is already partly removed. Around the vacancy, 1 of the surface's own O has changed site. That state's energy includes this, on which the methods can differ much. By a learned potential, the surface with 2 NMe₃ on its Hf atom is metastable by about 0.2 eV. Its own record lists a doubt.", "r²SCAN+rVV10": 1.61, "HSE06-D3(BJ)": 1.88, "rev-vdW-DF2": 1.37, "ωB97M-V": 1.76}, {"member": "N₂H₄", "note": "[Hf with 2 N₂H₄] → [vacancy] + HfCl₄(N₂H₄)₂. It starts from a rebuilt surface, 0.76 eV below the prepared one in r²SCAN+rVV10, in which the Hf atom has already come out onto the surface, 3.2 Å from its site, and has 5 Cl and 1 O as neighbours. Some O and Cl have also changed sites. With 2 N₂H₄, 1 of the surface's own O has changed site. That state's energy includes this, on which the methods can differ much. With 2 N₂H₄, the Hf atom has moved 5.1 Å from its place in the rebuilt surface, and is already partly removed. Around the vacancy, 1 of the surface's own O has changed site. That state's energy includes this, on which the methods can differ much. Its own record lists a doubt.", "r²SCAN+rVV10": 2.42, "HSE06-D3(BJ)": 2.64, "rev-vdW-DF2": 2.12, "ωB97M-V": 2.49}, {"member": "PEt₃", "note": "[Hf with 2 PEt₃] → [vacancy] + HfCl₄(PEt₃)₂. It starts from a rebuilt surface, 0.76 eV below the prepared one in r²SCAN+rVV10, in which the Hf atom has already come out onto the surface, 3.2 Å from its site, and has 5 Cl and 1 O as neighbours. Some O and Cl have also changed sites. With 2 PEt₃, 1 of the surface's own O has changed site. That state's energy includes this, on which the methods can differ much. With 2 PEt₃, the Hf atom has moved 4.1 Å from its place in the rebuilt surface, and is already partly removed. Around the vacancy, 1 of the surface's own O has changed site. That state's energy includes this, on which the methods can differ much. Its own record lists a doubt.", "r²SCAN+rVV10": 2.22, "HSE06-D3(BJ)": 2.65, "rev-vdW-DF2": 1.9, "ωB97M-V": 2.43}, {"member": "PF₃", "note": "One of its states wasn't found as a sound minimum, though it may have one."}, {"member": "PMe₃", "note": "One of its states wasn't found as a sound minimum, though it may have one."}, {"member": "SMe₂", "note": "One of its states wasn't found as a sound minimum, though it may have one."}, {"member": "THF", "note": "[Hf with 2 THF] → [vacancy] + HfCl₄(THF)₂. It starts from a rebuilt surface, 0.76 eV below the prepared one in r²SCAN+rVV10, in which the Hf atom has already come out onto the surface, 3.2 Å from its site, and has 5 Cl and 1 O as neighbours. Some O and Cl have also changed sites. With 2 THF, 1 of the surface's own O has changed site. That state's energy includes this, on which the methods can differ much. With 2 THF, the Hf atom has moved 5.6 Å from its place in the rebuilt surface, and is already partly removed. Around the vacancy, 1 of the surface's own O has changed site. That state's energy includes this, on which the methods can differ much. By a learned potential, the surface with 2 THF on its Hf atom is metastable by about 0.2 eV. Its own record lists a doubt.", "r²SCAN+rVV10": 1.87, "HSE06-D3(BJ)": 2.15, "rev-vdW-DF2": 1.58, "ωB97M-V": 2.07}, {"member": "py", "note": "[Hf with 2 py] → [vacancy] + HfCl₄(py)₂. It starts from a rebuilt surface, 0.76 eV below the prepared one in r²SCAN+rVV10, in which the Hf atom has already come out onto the surface, 3.2 Å from its site, and has 5 Cl and 1 O as neighbours. Some O and Cl have also changed sites. With 2 py, 1 of the surface's own O has changed site. That state's energy includes this, on which the methods can differ much. With 2 py, the Hf atom has moved 4.0 Å from its place in the rebuilt surface, and is already partly removed. Around the vacancy, 1 of the surface's own O has changed site. That state's energy includes this, on which the methods can differ much. Its own record lists a doubt.", "r²SCAN+rVV10": 1.88, "HSE06-D3(BJ)": 2.25, "rev-vdW-DF2": 1.55, "ωB97M-V": 2.16}]}, {"quantity": "the energy of the whole removal from this site, in eV", "methods_and_checks": ["A model of a step in thermal atomic layer etching. Materials and reagents are varied systematically, so this pair needn't be a known or workable etch. Each value is the energy of its equation's right side less the left, so a large positive one is a very unfavourable step. What isn't in square brackets is a gas. Each gas is the one written molecule, though some would condense or form dimers, as those of Al and Ga do strongly. Plane-wave PAW DFT, with no zero-point terms. Learned potentials proposed the structures, r²SCAN+rVV10 converged them, and any other method is a single point on those. RPBE has no dispersion term, so can put a state that dispersion binds, as it does a large adsorbed molecule, far too high. This sort of step hasn't been checked against measurements on surfaces. With two or more ligands on the atom, one search alone can miss a far lower form. "], "members": [{"member": "CH₃CN", "note": "[surface] + 2 CH₃CN → [vacancy] + HfCl₄(CH₃CN)₂. It starts from a rebuilt surface, 0.76 eV below the prepared one in r²SCAN+rVV10, in which the Hf atom has already come out onto the surface, 3.2 Å from its site, and has 5 Cl and 1 O as neighbours. Some O and Cl have also changed sites. Around the vacancy, 1 of the surface's own O has changed site. That state's energy includes this, on which the methods can differ much. Its own record lists a doubt.", "r²SCAN+rVV10": 0.86, "HSE06-D3(BJ)": 1.2}, {"member": "CNCH₃", "note": "[surface] + 2 CNCH₃ → [vacancy] + HfCl₄(CNCH₃)₂. It starts from a rebuilt surface, 0.76 eV below the prepared one in r²SCAN+rVV10, in which the Hf atom has already come out onto the surface, 3.2 Å from its site, and has 5 Cl and 1 O as neighbours. Some O and Cl have also changed sites. Around the vacancy, 1 of the surface's own O has changed site. That state's energy includes this, on which the methods can differ much. Its own record lists a doubt.", "r²SCAN+rVV10": 0.64, "HSE06-D3(BJ)": 0.94, "ωB97M-V": 1.0}, {"member": "CO", "note": "[surface] + 2 CO → [vacancy] + HfCl₄(CO)₂. It starts from a rebuilt surface, 0.76 eV below the prepared one in r²SCAN+rVV10, in which the Hf atom has already come out onto the surface, 3.2 Å from its site, and has 5 Cl and 1 O as neighbours. Some O and Cl have also changed sites. Around the vacancy, 1 of the surface's own O has changed site. That state's energy includes this, on which the methods can differ much. Its own record lists a doubt.", "r²SCAN+rVV10": 1.63, "HSE06-D3(BJ)": 1.99, "rev-vdW-DF2": 1.32, "RPBE": -0.02, "ωB97M-V": 2.09}, {"member": "NH₃", "note": "[surface] + 2 NH₃ → [vacancy] + HfCl₄(NH₃)₂. It starts from a rebuilt surface, 0.76 eV below the prepared one in r²SCAN+rVV10, in which the Hf atom has already come out onto the surface, 3.2 Å from its site, and has 5 Cl and 1 O as neighbours. Some O and Cl have also changed sites. Around the vacancy, 1 of the surface's own O has changed site. That state's energy includes this, on which the methods can differ much. Its own record lists a doubt.", "r²SCAN+rVV10": 0.21, "HSE06-D3(BJ)": 0.55, "rev-vdW-DF2": 0.04, "RPBE": -1.16, "ωB97M-V": 0.41}, {"member": "NMe₃", "note": "[surface] + 2 NMe₃ → [vacancy] + HfCl₄(NMe₃)₂. It starts from a rebuilt surface, 0.76 eV below the prepared one in r²SCAN+rVV10, in which the Hf atom has already come out onto the surface, 3.2 Å from its site, and has 5 Cl and 1 O as neighbours. Some O and Cl have also changed sites. Around the vacancy, 1 of the surface's own O has changed site. That state's energy includes this, on which the methods can differ much. Its own record lists a doubt.", "HSE06-D3(BJ)": 0.74, "rev-vdW-DF2": 0.23, "ωB97M-V": 0.42}, {"member": "N₂H₄", "note": "[surface] + 2 N₂H₄ → [vacancy] + HfCl₄(N₂H₄)₂. It starts from a rebuilt surface, 0.76 eV below the prepared one in r²SCAN+rVV10, in which the Hf atom has already come out onto the surface, 3.2 Å from its site, and has 5 Cl and 1 O as neighbours. Some O and Cl have also changed sites. Around the vacancy, 1 of the surface's own O has changed site. That state's energy includes this, on which the methods can differ much. Its own record lists a doubt.", "r²SCAN+rVV10": -0.05, "HSE06-D3(BJ)": 0.35, "rev-vdW-DF2": -0.2, "RPBE": -1.18, "ωB97M-V": 0.21}, {"member": "PEt₃", "note": "[surface] + 2 PEt₃ → [vacancy] + HfCl₄(PEt₃)₂. It starts from a rebuilt surface, 0.76 eV below the prepared one in r²SCAN+rVV10, in which the Hf atom has already come out onto the surface, 3.2 Å from its site, and has 5 Cl and 1 O as neighbours. Some O and Cl have also changed sites. Around the vacancy, 1 of the surface's own O has changed site. That state's energy includes this, on which the methods can differ much. Its own record lists a doubt.", "r²SCAN+rVV10": 0.13, "HSE06-D3(BJ)": 0.28, "rev-vdW-DF2": -0.02, "ωB97M-V": 0.33}, {"member": "PF₃", "note": "[surface] + 2 PF₃ → [vacancy] + HfCl₄(PF₃)₂. It starts from a rebuilt surface, 0.76 eV below the prepared one in r²SCAN+rVV10, in which the Hf atom has already come out onto the surface, 3.2 Å from its site, and has 5 Cl and 1 O as neighbours. Some O and Cl have also changed sites. Around the vacancy, 1 of the surface's own O has changed site. That state's energy includes this, on which the methods can differ much. Its own record lists a doubt.", "r²SCAN+rVV10": 1.62, "HSE06-D3(BJ)": 1.97, "rev-vdW-DF2": 1.53, "ωB97M-V": 2.11}, {"member": "PMe₃", "note": "[surface] + 2 PMe₃ → [vacancy] + HfCl₄(PMe₃)₂. It starts from a rebuilt surface, 0.76 eV below the prepared one in r²SCAN+rVV10, in which the Hf atom has already come out onto the surface, 3.2 Å from its site, and has 5 Cl and 1 O as neighbours. Some O and Cl have also changed sites. Around the vacancy, 1 of the surface's own O has changed site. That state's energy includes this, on which the methods can differ much. Its own record lists a doubt.", "r²SCAN+rVV10": 0.18, "HSE06-D3(BJ)": 0.35, "rev-vdW-DF2": 0.02, "ωB97M-V": 0.44}, {"member": "SMe₂", "note": "[surface] + 2 SMe₂ → [vacancy] + HfCl₄(SMe₂)₂. It starts from a rebuilt surface, 0.76 eV below the prepared one in r²SCAN+rVV10, in which the Hf atom has already come out onto the surface, 3.2 Å from its site, and has 5 Cl and 1 O as neighbours. Some O and Cl have also changed sites. Around the vacancy, 1 of the surface's own O has changed site. That state's energy includes this, on which the methods can differ much. Its own record lists a doubt.", "HSE06-D3(BJ)": 0.87, "ωB97M-V": 0.82}, {"member": "THF", "note": "[surface] + 2 THF → [vacancy] + HfCl₄(THF)₂. It starts from a rebuilt surface, 0.76 eV below the prepared one in r²SCAN+rVV10, in which the Hf atom has already come out onto the surface, 3.2 Å from its site, and has 5 Cl and 1 O as neighbours. Some O and Cl have also changed sites. Around the vacancy, 1 of the surface's own O has changed site. That state's energy includes this, on which the methods can differ much. Its own record lists a doubt.", "r²SCAN+rVV10": 0.33, "HSE06-D3(BJ)": 0.77, "rev-vdW-DF2": 0.2}, {"member": "py", "note": "[surface] + 2 pyridine → [vacancy] + HfCl₄(py)₂. It starts from a rebuilt surface, 0.76 eV below the prepared one in r²SCAN+rVV10, in which the Hf atom has already come out onto the surface, 3.2 Å from its site, and has 5 Cl and 1 O as neighbours. Some O and Cl have also changed sites. Around the vacancy, 1 of the surface's own O has changed site. That state's energy includes this, on which the methods can differ much. Its own record lists a doubt.", "r²SCAN+rVV10": 0.13, "rev-vdW-DF2": -0.05}]}]}